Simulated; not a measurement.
{"formula": "Ba2Pd12P7", "space_group": "P-3", "property": "orbital make-up of the electronic states", "method": {"name": "r²SCAN, with Löwdin's projections of the states", "program": "our DFT code", "known_error": "In our tests on 61 crystals, our DFT code and VASP agreed within 0.05 eV on a centre and 1 point on a share nine times in ten, but another choice of orbitals often changes a share by 10 to 60% of itself, and typically moves a centre by 0.1 eV, or by 0.3 for an early metal's d and 0.7 for a metal's p."}, "notes": ["Our DFT code projects the states on free atoms' orbitals, made orthogonal by Löwdin's method, and our own script averages over energy, so counts and shares are approximate.", "A shell's centre is the mean energy of the middle 80% of its filled states, over all its element's atoms, and its marks are the means around their 10% and 90% points. Its count includes its share of the bonds, so a formally empty shell has one too.", "Energies are from the Fermi level, and states are counted down to −12 eV, or −17 for Ba 5p and P 3p. A shell may have gaps between its marks, so its centre is a mean and needn't be a level. Weight in a distant band can pull a mark far out, and the centre too.", "Densities of states are of both spins, and are converged to about 5%, except beside narrow peaks and in dips. Those at the Fermi level are averaged over about 0.1 eV, so beside a steep edge they take in its tail.", "The rest of the states lies in shells that aren't named, such as most elements' outer s, or in no orbital, as between the atoms. Most metals' empty p shells aren't projected on, so their neighbours' counts and shares take in part of that weight.", "The empty d shell of Ba is projected on for the shares, and not for the counts.", "The d shell of Ba is wide enough to take in part of the neighbours' states, so its weight at the Fermi level can be too high.", "These states are calculated without spin–orbit coupling, which would split Ba 5p."], "structure": {"cell": {"a": 9.878, "c": 4.141}, "sites": [["Ba", "2d", "1/3", "2/3", 0.2501], ["Pd", "6g", 0.0525, 0.4309, 0.7491], ["Pd", "6g", 0.1031, 0.2418, 0.2646], ["P", "1a", 0, 0, 0], ["P", "6g", 0.1014, 0.6999, 0.747]], "relaxed_in": "r²SCAN", "starting_structure": "a guess, made by putting other elements into a known structure and scaling its cell"}, "values": {"filled_shells": {"Ba 5p": {"electrons_per_atom": 6.0, "centre_eV": -13.01, "lower_mark_eV": -13.6, "upper_mark_eV": -10.2}, "Pd 4d": {"electrons_per_atom": 9.2, "centre_eV": -3.49, "lower_mark_eV": -5.7, "upper_mark_eV": -1.6}, "P 3p": {"electrons_per_atom": 3.7, "centre_eV": -4.3, "lower_mark_eV": -6.5, "upper_mark_eV": -0.6}}, "states_at_the_fermi_level_per_eV_per_atom": 0.59, "mean_states_per_eV_per_atom_in_ranges_from_the_fermi_level": {"−1.5 to 0 eV": 0.55, "−0.3 to 0 eV": 0.58, "0 to 0.3 eV": 0.42, "0 to 1.5 eV": 0.41}, "shares_at_the_fermi_level_percent": {"Pd 4d": 46, "P 3p": 36, "Ba 5d": 8, "the rest": 10}, "states_at_the_fermi_level_per_eV_per_atom_of_its_element": {"Ba 5d": 0.48, "Pd 4d": 0.47, "P 3p": 0.64}}, "ground_state": {"method": "r²SCAN", "program": "our DFT code", "energy_above_hull_meV_per_atom": 64, "magnetic_order": "none"}, "notes_on_the_results": {"notes": ["Within 1.5 eV of the Fermi level the density of states, per eV and atom and averaged over about 0.1 eV, is highest (0.78) at −0.85 eV. Within 1.5 eV of the Fermi level it is lowest (0.29) at +0.35 eV."]}, "run_times": {"this_property": ["Our DFT code, r²SCAN single point with density of states, 2 runs (21 atoms, 144 k-points, 1,024-point k-mesh for the density of states): 98 s to 2.0 min each on 16 vCPUs (Intel Xeon).", "Of these, the runs added for the analysis of the shells (methods run: r²SCAN) used 26 vCPU-minutes.", "Of these, the runs added for the analysis of the Fermi level (methods run: r²SCAN) used 33 vCPU-minutes.", "A calculation may also rest on runs that weren't added for it."]}}